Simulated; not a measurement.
{"property": "nucleation of a metal on a surface: a small cluster, flat against heaped", "metal": "Ni", "atoms": 5, "substrate": "bare rutile TiO₂(110)", "series": ["Ni clusters on bare rutile TiO₂(110), by the number of atoms", "Clusters of 5 atoms on bare rutile TiO₂(110), by the metal", "Clusters of 5 Ni atoms, by the substrate"], "slab": "The slab was cut from the bulk crystal, with 3 trilayers, of which the lowest is held. Its back has split water, which stands in for the crystal below. Its cell has 126 atoms. Binding on this face swings with the number of layers. The slab's highest filled level lies in its lower half, about 0.3 eV inside the upper half's gap.", "method": "Plane-wave PAW DFT, with a dipole correction, a 2×2 k-mesh and 0.03 eV of Gaussian smearing, from which the energies are extrapolated to none. r²SCAN+rVV10 (cutoff 570 eV) chose the structures. PBEsol (510 eV) and rev-vdW-DF2 (510 eV) relaxed those again wherever they give a value, with no wider search. All are on r²SCAN+rVV10's lattice. In the DFT code each final energy had a search for lower electronic states with collinear spins, which doesn't try every magnetic order. There is no spin–orbit, zero-point or thermal term, and no vibrations were calculated. The free atom is in each method's lowest state, which needn't be the real atom's.", "search": "The learned potentials PET-MAD-S v1.6.0 and PET-OMat-S v1.0.0 (with D3) and a third one relaxed 470 random, grown and altered starts, and any that split or came within 4.3 Å of its periodic image was dropped. r²SCAN+rVV10 at 450 eV on a 1×1 k-mesh shifted off Γ began to relax 23 of their low structures, and went on with 8, of which 3 had the full settings. A potential also chose some of the relaxations' steps, but every structure here ends on DFT's own forces (at most 0.06 eV/Å, or 0.08 in the other relaxed methods).", "definitions": "A cluster is heaped if an atom sits on top of others, or stands over 1.2 Å above one and clearly further from the slab, so an upright one counts. Any other is called flat, and can be tilted, puckered or even three-dimensional. Either may be a saddle. One under which a bond of the slab has parted counts apart, as reacted. Reactions, alloying and defects weren't searched for. But for their difference, the energies are of the lower of flat and heaped, and a positive binding is a gain.", "known_errors": "This method missed our own marks against measurements. In r²SCAN+rVV10, dimers' binding on metals had a median error of 47% (0.09 eV; always guessing the measured median gives 34%), too strong in 6 of 14, with the right sign in 10 of 11 changes over 0.1 eV. Lone atoms' binding, nearly all on metals, had a median error of 26% (0.53 eV; always guessing the measured median gives 15%), too strong in 21 of 26, with the right sign in 48 of 62 changes over 0.1 eV. Whether the flat cluster of six is the lower gave the observed wetting in 50 of 59 pairs, and wrongly said 'wets' in 9 and 'does not wet' in 0, while guessing that metals alone are wetted gets 50. No nitride, silica or passivated face was among these. A search of twice the effort from another seed, on 25 random pairs of this sort, ended over 0.1 eV lower for 8 of 129 structures and as much higher for 1 (by at most 1.2 eV, or 11% of that one's binding against free atoms). It found 6 forms that the first hadn't, and missed 3. With a denser mesh (and a metal one layer thicker) or a wider sheet, the binding per atom of 12 clusters of four against free atoms moved by at most 0.09 eV (2%). Heaped less flat moved by at most 0.11 eV (10% of its mean size), but for one case whose new search missed the lowest heap, by 2.0 eV.", "doubts": ["Some of these results are doubtful; see the notes after them."], "energies_eV": {"heaped less flat, for the whole cluster (positive if flat is lower)": {"r²SCAN+rVV10": -0.28, "PBEsol": -0.96, "rev-vdW-DF2": -0.86}, "binding per atom, against lone adatoms": {"r²SCAN+rVV10": 0.7, "rev-vdW-DF2": 0.65}, "binding of the last atom, against a lone adatom": {"r²SCAN+rVV10": 1.28, "rev-vdW-DF2": 1.27}, "energy per atom over the bulk metal": {"r²SCAN+rVV10": 1.5, "PBEsol": 1.57, "rev-vdW-DF2": 1.47}, "binding per atom, against free atoms": {"r²SCAN+rVV10": 3.35, "PBEsol": 3.89, "rev-vdW-DF2": 3.4}, "binding against two clusters, of 3 and 2 atoms": {"r²SCAN+rVV10": 1.4, "PBEsol": 2.22, "rev-vdW-DF2": 1.87}}, "agreement_on_the_sign": {"heaped less flat, for the whole cluster (positive if flat is lower)": "all 3 methods agree", "binding per atom, against lone adatoms": "all 2 methods agree"}, "structures_in_r²SCAN+rVV10": {"surface_cell_ang": [[10.97, 0.0], [3.31, 10.46]], "flat": {"shape": "planar", "raised_atoms": 0, "distances_between_neighbours_ang": [2.43, 2.43, 2.43, 2.43, 2.48, 2.48], "each_atom's_nearest_in_the_slab_ang": ["O 1.97, O 2.04", "O 1.97, O 2.04", "Ti 2.16", "O 1.96, O 2.04", "O 1.96, O 2.04"], "heights_over_the_clean_slab's_highest_atom_but_H_ang": [0.56, 0.56, 1.08, 0.56, 0.56], "largest_move_of_a_slab_atom_but_H_ang": 0.35, "bader_charge_e": 1.23, "atoms'_Hirshfeld_moments_muB": [1.0, -1.0, 0.0, -1.0, 1.0], "moment_of_the_cell_muB": 0.0, "highest_filled_and_lowest_empty_level_on_the_mesh_from_the_vacuum_eV": [-4.89, -4.49], "binding_within_the_cluster_lifted_off_and_frozen_eV": 8.55, "binding_of_that_frozen_cluster_to_the_slab_eV": 7.9, "distance_to_its_periodic_image_ang": 6.3, "atoms_from_its_middle_ang": ["Ni -0.90 -2.20 -0.11", "Ni 2.37 0.20 -0.10", "Ni 0.00 0.00 0.42", "Ni 0.90 2.20 -0.10", "Ni -2.37 -0.20 -0.10"], "nearest_slab_atoms_ang": ["O 0.44 1.92 -1.99", "O -1.96 0.16 -1.99", "O -0.44 -1.92 -2.00", "O 1.96 -0.16 -2.00", "O 4.12 -0.69 -0.64", "O -0.59 -4.14 -0.64", "O 0.58 4.14 -0.64", "O -4.13 0.69 -0.64", "Ti 0.00 0.00 -1.75", "Ti -2.45 -1.79 -2.01", "Ti 2.45 1.79 -2.01", "Ti 0.77 -3.50 -1.86", "Ti -3.11 1.79 -1.86", "Ti 3.10 -1.80 -1.86", "Ti -0.78 3.50 -1.86", "O 1.88 -2.57 -0.72", "O -1.89 2.57 -0.72", "O -4.38 -1.67 -1.79", "O 2.92 3.67 -1.79", "O 4.38 1.67 -1.80", "O -2.92 -3.67 -1.80"]}, "heaped": {"shape": "three-dimensional", "raised_atoms": 1, "distances_between_neighbours_ang": [2.28, 2.3, 2.35, 2.36, 2.4, 2.55, 2.58, 2.58], "each_atom's_nearest_in_the_slab_ang": ["O 2.01, O 2.02", "O 1.96, O 1.98", "O 1.98, O 1.98", "Ti 3.45", "O 2.01, O 2.02"], "heights_over_the_clean_slab's_highest_atom_but_H_ang": [0.59, 0.59, 0.57, 2.07, 0.6], "largest_move_of_a_slab_atom_but_H_ang": 0.26, "bader_charge_e": 1.5, "atoms'_Hirshfeld_moments_muB": [0.5, -1.2, 1.0, 0.6, 0.5], "moment_of_the_cell_muB": 0.6, "work_function_eV": 4.1, "binding_within_the_cluster_lifted_off_and_frozen_eV": 10.25, "binding_of_that_frozen_cluster_to_the_slab_eV": 6.49, "distance_to_its_periodic_image_ang": 7.4, "atoms_from_its_middle_ang": ["Ni -0.32 -1.73 -0.29", "Ni 0.25 1.80 -0.30", "Ni 1.80 -0.26 -0.31", "Ni 0.01 -0.02 1.18", "Ni -1.74 0.21 -0.28"], "nearest_slab_atoms_ang": ["O -0.05 3.66 -0.86", "O 3.48 -1.16 -0.86", "O 1.37 -0.57 -2.22", "O -0.12 1.48 -2.22", "O -1.16 -2.41 -1.99", "O -2.64 -0.39 -1.98", "O -2.44 2.00 -0.89", "O 1.18 -2.95 -0.89", "Ti -0.57 -0.42 -2.19", "Ti 1.87 1.37 -2.30", "Ti -1.46 3.03 -2.13", "Ti 2.45 -2.30 -2.11", "Ti 0.04 -4.04 -2.01", "Ti -3.83 1.25 -2.00", "O 3.76 1.21 -2.09", "O 2.30 3.21 -2.07", "O -1.10 -4.86 -0.87", "O -4.96 0.41 -0.87"]}}, "lone_adatom": {"binding_against_the_free_atom_eV": {"r²SCAN+rVV10": 2.65, "rev-vdW-DF2": 2.75}, "in_r²SCAN+rVV10": {"each_atom's_nearest_in_the_slab_ang": ["O 1.81, O 1.81"], "heights_over_the_clean_slab's_highest_atom_but_H_ang": [1.09], "largest_move_of_a_slab_atom_but_H_ang": 0.3, "bader_charge_e": 0.79, "atoms'_Hirshfeld_moments_muB": [0.9], "moment_of_the_cell_muB": 1.0, "work_function_eV": 4.28}}, "free_atom's_unpaired_electrons": {"r²SCAN+rVV10": 2.0, "PBEsol": 2.0, "rev-vdW-DF2": 2.0, "HSE06+D3(BJ)": 2.0}, "bulk_metal_cohesive_energy_eV": {"r²SCAN+rVV10": 4.85, "PBEsol": 5.46, "rev-vdW-DF2": 4.88}, "clean_slab_in_r²SCAN+rVV10": {"band_edges_from_the_vacuum_on_a_2x2_mesh_through_Gamma_eV": [-7.53, -5.3]}, "other_runs": "Those of the lone adatom, the clean slab and the other references are in this pair's record of two atoms, and each smaller cluster's in its own.", "notes_on_the_results": {"doubts": ["The program questioned the state or energy of the lone adatom in HSE06+D3(BJ) (changed_filling, excitonic_instability), the flat cluster of 4 in HSE06+D3(BJ) (excitonic_instability), the heaped cluster of 4 in HSE06+D3(BJ) (excitonic_instability), the heaped cluster in PBEsol (unconfirmed_state), the heaped cluster in rev-vdW-DF2 (unconfirmed_state) and the free atom in rev-vdW-DF2 (unconfirmed_state)."]}, "run_times": ["relaxations with a learned potential, and not DFT, 5 runs (131 atoms): 2 to 36 s each on one shared H100.", "search for a cluster's structures on the learned potential PET-MAD-S v1.6.0 (131 atoms): 1,003 s on 8 vCPUs (AMD EPYC).", "search for a cluster's structures on the learned potential PET-OMat-S v1.0.0 (131 atoms): 835 s on 8 vCPUs (AMD EPYC).", "r²SCAN+rVV10 points of a first look at a cluster, in the DFT code, 12 runs (131 atoms): 142 to 529 s each on 8 vCPUs (AMD EPYC, AMD EPYC 9755, Intel Xeon).", "r²SCAN+rVV10 points of a first look at a cluster (first steps chosen on PET-MAD-S v1.6.0, corrected to them), in the DFT code, 5 runs (131 atoms): 283 to 623 s each on 8 vCPUs (AMD EPYC, AMD EPYC 9755, Intel Xeon).", "r²SCAN+rVV10 points of a first look at a cluster (first steps chosen on PET-OMat-S v1.0.0, corrected to them), in the DFT code, 6 runs (131 atoms): 227 to 447 s each on 8 vCPUs (AMD EPYC, AMD EPYC 9755, Intel Xeon).", "r²SCAN+rVV10 points that relax a cluster, in the DFT code, 5 runs (131 atoms): 232 to 622 s each on 8 vCPUs (AMD EPYC, AMD EPYC 9755).", "r²SCAN+rVV10 points that relax a cluster (first steps chosen on PET-OMat-S v1.0.0, corrected to them), in the DFT code (131 atoms): 407 s on 8 vCPUs (AMD EPYC).", "r²SCAN+rVV10 points that relax a cluster (first steps chosen on PET-MAD-S v1.6.0, corrected to them), in the DFT code, 2 runs (131 atoms): 337 to 694 s each on 8 vCPUs (AMD EPYC, AMD EPYC 9755).", "r²SCAN+rVV10 points that relax a cluster, with the search for lower states, in the DFT code, 2 runs (131 atoms): 1,385 to 4,782 s each on 16 vCPUs (AMD EPYC, Intel Xeon).", "r²SCAN+rVV10 points that relax a cluster, with the search for lower states (first steps chosen on PET-OMat-S v1.0.0, corrected to them), in the DFT code (131 atoms): 3,619 s on 16 vCPUs (AMD EPYC).", "PBEsol points that relax a cluster, with the search for lower states, in the DFT code (131 atoms): 1,774 s on 16 vCPUs (Intel Xeon).", "rev-vdW-DF2 points that relax a cluster, with the search for lower states, in the DFT code (131 atoms): 466 s on 16 vCPUs (AMD EPYC).", "r²SCAN+rVV10 single points of a cluster lifted off its slab, with the search for lower states, in the DFT code, 2 runs (5 atoms): 306 to 1,263 s each on 8 vCPUs (AMD EPYC, Intel Xeon).", "PBEsol points that relax a cluster, with the search for lower states (first steps chosen on PET-OMat-S v1.0.0, corrected to them), in the DFT code (131 atoms): 793 s on 16 vCPUs (AMD EPYC).", "rev-vdW-DF2 points that relax a cluster, with the search for lower states (first steps chosen on PET-OMat-S v1.0.0, corrected to them), in the DFT code (131 atoms): 2,496 s on 16 vCPUs (Intel Xeon)."]}